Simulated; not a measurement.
{"formula": "Ag2Cr3SbS8", "space_group": "R-3m", "property": "effective masses", "method": {"name": "r²SCAN without spin–orbit coupling or phonons, as the bare bands' conductivity masses, averaged over each edge's carriers at 300 K", "program": "The DFT code and BoltzTraP2 26.3.1", "known_error": "Our tests don't cover masses that fail their checks, or that are from a gap under 0.1 eV."}, "notes": ["Carrier masses, by BoltzTraP2 on the DFT code's bands in r²SCAN without spin–orbit coupling, whose gap is 0.09 eV. They are averaged over the carriers in all of a band edge's valleys at 300 K, with one relaxation time. The figures in these notes are only a guide, and aren't given as values.", "The remaining notes are on the crystal's structure and ground state.", "r²SCAN can choose the wrong magnetic order, or give one to a crystal that really has none."], "caution": "Some of these results are doubtful; see the notes after them.", "values": {"electron_mass_mₑ": null, "hole_mass_mₑ": null}, "structure": {"cell": {"a": 7.252, "c": 18.098}, "sites": [["Ag", "6c", 0, 0, 0.3672], ["Cr", "9d", 0.5, 0, 0.5], ["Sb", "3a", 0, 0, 0], ["S", "6c", 0, 0, 0.2333], ["S", "18h", 0.1538, 0.8462, 0.0916]], "relaxed_in": "r²SCAN", "starting_structure": "a guess, made by putting other elements into another crystal's structure, and relaxing or resizing it with learned potentials"}, "ground_state": {"method": "r²SCAN", "program": "dft", "energy_above_hull_meV_per_atom": 0, "magnetic_order": "antiferromagnetic"}, "notes_on_the_results": {"notes": ["Electrons: 0.30 mₑ in the ab plane and 1.47 along c, with a harmonic mean of 0.40. Their density-of-states mass, with all bands and valleys, is 0.36 mₑ. At the edge's own wavevector, the next band of its spin lies 1.23 eV higher. Among the states within 0.1 eV of the edge, that vertical distance falls to about 0.80 eV.", "Holes: 1.35 mₑ in the ab plane and 1.20 along c, with a harmonic mean of 1.29. Their density-of-states mass, with all bands and valleys, is 2.65 mₑ. Two bands of one spin meet at the edge.", "The magnetic cell is twice as large as the crystal's primitive cell. That folds the bands, so the next band can be the same one, brought from another wavevector.", "With a gap under 0.1 eV the masses are unsure, since a slight error in the levels could close it, or change a light mass greatly.", "The remaining notes are on the crystal's structure and ground state.", "The ground state's band edges weren't searched for again with spin–orbit coupling, so its gap with that may be too wide.", "Calculated moments can open a gap as narrow as this crystal's in one that is really a metal, as r²SCAN's do in TaSe₂, though a real gap may also be wider."]}, "run_times": {"this_property": ["r²SCAN single point with band energies, 6 runs (28 atoms, 200 k-points, spin-polarised): from 28 s (bands at 16 k-points) to 2.8 min (bands at 320 k-points) on 16 vCPUs, summing to 10 min.", "BoltzTraP2, band interpolation and Boltzmann transport (28 atoms, 12 bands, 423 irreducible k-points): 8 s on 4 vCPUs (AMD EPYC).", "Together these used 2.7 vCPU-hours."]}}